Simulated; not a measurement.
{"material": "R-3m Sb(0001) on P6₃mc GaN(11-20)", "family": "metals on semiconductors and insulators", "design": {"substrate": "GaN", "film": "Sb", "fit": 1}, "method": "One abrupt interface between two stoichiometric slabs in vacuum, at 0 K, with the film strained to the substrate. Indices are on the axes of each space group's standard setting. Each crystal was relaxed beforehand in r²SCAN+rVV10 in VASP. The learned potential PET-MAD ranked its faces and endings, and with D3 chose the arrangement, and but for magnetic metals and some other magnets set the film's thinning and inner displacements and each slab's far face, which DFT holds as they are. r²SCAN+rVV10 in our DFT code (PAW, 480 eV, dipole correction) relaxed up to 6 Å on each side of the interface, and the same atoms of each slab alone, for up to three pairs of endings. The values are those of the pair with the highest work of separation less the cost of its two cuts, which is the potential's less what the bare slabs gain in DFT. Band edges are those of the unstrained bulk crystals in HSE06, plus any spin–orbit shift from r²SCAN in VASP, lined up by the atoms' potentials in each slab's middle, and followed to the interface along any field there.", "check_against_measurements": {"summary": "The barriers were compared with published measurements on 249 pairs, whatever face was measured and with a pair's two barriers related by its measured gap, and were 0.45 eV off for electrons and 0.53 for holes (root mean square), with the largest misses on wide gaps. Their differences between two substrates under one metal beat predicting none, though for electrons only narrowly without the gaps of over 5 eV, but those between two metals on one substrate didn't: they were 0.44 eV off against 0.38, though 70% of those measured at 0.2 eV or more had the right sign. The works were compared with those of 62 pairs, mostly from liquid drops on ceramics or glass and then raised by 28% (the median by which the solid metals' calculated surface energies exceed their liquids' measured surface tensions), and were 0.76 J/m² too high on average, most of all on nitrides, SiC and diamond, and their differences were worse than predicting none (1.04 against 0.54 J/m²). The dipole is unchecked. Where two metals' barriers were calculated to differ by 0.65 eV or more, the measured difference was typically a third of that, so a ranking of metals is the calculation's, and may not hold in real contacts. The 25 electron barriers that were calculated at 0.6 eV or less, with 1.5 eV or more for holes, were 0.5 eV too low on average. About a fifth of the library was added after this comparison: most of its magnets, ordered alloys and semimetals, every crystal of over 24 atoms, and those with Pr, Nd or a noble gas. Eleven electron barriers with those metals, seven of them Cr's, were then 0.77 eV off, or 0.43 without Cr on BN, which was 2.2 eV too low. Three more were stopped unfinished.", "properties": {"electron barrier": {"bar": "missed, with an error in a change of substrate of 0.63 eV, against a bar of 0.40 and 1.31 for predicting no change", "least_change_taken_as_resolved": "0.65 eV"}, "hole barrier": {"bar": "missed, with an error in a change of substrate of 0.80 eV, against a bar of 0.40 and 1.71 for predicting no change", "least_change_taken_as_resolved": "0.8 eV"}}, "failed": {"a barrier's change between two metals on one substrate": "an error of 0.44 eV, against a bar of 0.40 and 0.38 for predicting no change", "work of separation": "an error in a change of 1.04 J/m², against a bar of 0.45 and 0.54 for predicting no change"}}, "known_limit": "Against measurements of liquid metals on crystals with a gap, this method's works of separation did worse than predicting no change. They are those of ideal, clean faces, and can be many times the measured ones, above all on diamond, SiC and nitrides.", "warnings": ["Nothing tests how far the two crystals would react in time, or whether this interface could be grown. Other faces, endings or oxygen contents can give very different values."], "caution": "Some of these results are doubtful; see the notes after them.", "substrate": {"formula": "GaN", "space_group": "P6_3mc", "lattice_lengths_A": [3.182, 3.182, 5.183], "face": "(11-20)", "cells_in_the_ending": 1, "outer_planes_before_relaxing": "Ga₂N₂, Ga₂N₂ at 1.6 Å", "on_the_relaxed_bare_face": "each element's outermost atom lies at a depth of 0.0 Å for N and 0.2 Å for Ga", "hse06_gap_eV": 3.2, "r2scan_rvv10_gap_without_spin_orbit_coupling_eV": 2.32, "spin_orbit_coupling_included": true, "bare_ionisation_energy_eV": 6.62, "bare_electron_affinity_eV": 3.42}, "film": {"formula": "Sb", "space_group": "R-3m", "lattice_lengths_A": [4.33, 4.33, 11.337], "face": "(0001)", "cells_in_the_ending": 1, "outer_planes_before_relaxing": "Sb, Sb at 1.5 Å", "note": "The lattice lengths are the unstrained crystal's, and the bare levels the strained film's.", "bare_work_function_eV": 4.43}, "fit": "7 cells of Sb(0001) on 4 of GaN(11-20), with [5-4-10] along [1-100], in 114.3 Å² and 248 atoms; the film is strained by +4.5% and −3.8% in the plane and −0.4% along its normal", "values": {"electron_barrier_eV": 1.57, "hole_barrier_eV": 1.63, "work_of_separation_J_per_m2": 0.6, "shortest_distance_across_A": 2.16, "interface_dipole_eV": -0.56}, "standard_errors": {}, "definitions": {"electron_barrier_eV": "The substrate's conduction edge less the Fermi level.", "hole_barrier_eV": "The Fermi level less the substrate's valence edge.", "work_of_separation_J_per_m2": "The energy to part the interface into two relaxed slabs, with the film still strained.", "shortest_distance_across_A": "The shortest distance between an atom of the substrate and one of the film.", "interface_dipole_eV": "How far joining raises the film's levels against the substrate's, from where a common vacuum level puts them."}, "search": ["the learned potential PET-MAD, with D3's dispersion, relaxed 32 placings, and has a work of separation of 0.68 J/m² for this one", "GaN ends, before relaxing and in one cell of its face, in Ga₂N₂, Ga₂N₂ at 1.6 Å", "Sb ends, before relaxing and in one cell of its face, in Sb, Sb at 1.5 Å"], "other_endings": [], "bonding": "shortest distance across 2.16 Å (Sb–N, the film's atom first); contacts within 1.17 times their covalent radii and 0.7 Å of both atoms' shortest: Sb–N 1.8 per nm² at 2.16–2.36 Å, Sb–Ga 6.1 per nm² at 2.73–2.98 Å", "structure": {"cell_A": [[0.0, 11.024, 0.0], [-10.366, -5.512, 0.0], [0.0, 0.0, 46.08]], "symbols": "Ga Ga N N Ga Ga N N Ga Ga N N Ga Ga N N Ga Ga N N Ga Ga N N Ga Ga N N Ga Ga N N Ga Ga N N Ga Ga N N Ga Ga N N Ga Ga N N Ga Ga N N Ga Ga N N Ga Ga N N Ga Ga N N Ga Ga N N Ga Ga N N Ga Ga N N Ga Ga N N Ga Ga N N Ga Ga N N Ga Ga N N Ga Ga N N Ga Ga N N Ga Ga N N Ga Ga N N Ga Ga N N Ga Ga N N Ga Ga N N Ga Ga N N Ga Ga N N Ga Ga N N Ga Ga N N Ga Ga N N Ga Ga N N Ga Ga N N Ga Ga N N Ga Ga N N Ga Ga N N Ga Ga N N Ga Ga N N Ga Ga N N Ga Ga N N Ga Ga N N Ga Ga N N Ga Ga N N Ga Ga N N Sb Sb Sb Sb Sb Sb Sb Sb Sb Sb Sb Sb Sb Sb Sb Sb Sb Sb Sb Sb Sb Sb Sb Sb Sb Sb Sb Sb Sb Sb Sb Sb Sb Sb Sb Sb Sb Sb Sb Sb Sb Sb Sb Sb Sb Sb Sb Sb Sb Sb Sb Sb Sb Sb Sb Sb", "substrate_atoms": 192, "positions_from_the_learned_potential_A": [[-0.13, 0.73, 6.97], [-2.72, 4.78, 6.97], [-1.93, 0.93, 6.74], [-4.52, 4.57, 6.74], [-0.0, 3.65, 8.29], [-2.59, 1.86, 8.29], [-1.95, 3.68, 8.33], [-4.54, 1.84, 8.33], [-0.01, 0.91, 9.95], [-2.6, 4.6, 9.95], [-1.96, 0.93, 9.92], [-4.55, 4.58, 9.92], [-0.0, 3.67, 11.52], [-2.59, 1.84, 11.52], [-1.95, 3.67, 11.52], [-4.54, 1.84, 11.52], [-0.0, 0.92, 13.11], [-2.59, 4.59, 13.11], [-1.95, 0.92, 13.11], [-4.54, 4.59, 13.11], [-0.0, 3.67, 14.7], [-2.59, 1.84, 14.7], [-1.95, 3.67, 14.7], [-4.54, 1.84, 14.7], [-0.0, 0.92, 16.29], [-2.59, 4.59, 16.29], [-1.95, 0.92, 16.29], [-4.54, 4.59, 16.29], [-0.0, 3.67, 17.88], [-2.59, 1.84, 17.88], [-1.95, 3.67, 17.88], [-4.54, 1.84, 17.88], [-10.36, -4.59, 19.47], [-2.59, 4.6, 19.46], [-1.94, 0.92, 19.47], [-4.54, 4.6, 19.47], [-0.01, 3.67, 21.04], [-2.59, 1.84, 21.03], [-1.96, 3.68, 21.05], [-4.54, 1.84, 21.03], [-10.35, -4.59, 22.68], [-2.61, 4.6, 22.65], [-1.92, 0.91, 22.66], [-4.56, 4.6, 22.66], [-0.08, 3.73, 24.15], [-2.69, 1.99, 24.05], [-1.95, 3.7, 24.21], [-4.52, 1.78, 24.15], [-0.13, 6.24, 6.97], [-2.72, -0.73, 6.97], [-1.93, 6.45, 6.74], [-4.52, -0.94, 6.74], [-0.0, 9.17, 8.29], [-2.59, 7.37, 8.29], [-1.95, 9.19, 8.33], [-4.54, 7.35, 8.33], [-0.01, 6.42, 9.95], [-2.6, -0.91, 9.95], [-1.96, 6.44, 9.92], [-4.55, -0.93, 9.92], [-0.0, 9.19, 11.52], [-2.59, 7.35, 11.52], [-1.95, 9.19, 11.52], [-4.54, 7.35, 11.52], [-0.0, 6.43, 13.11], [-2.59, -0.92, 13.11], [-1.95, 6.43, 13.11], [-4.54, -0.92, 13.11], [-0.0, 9.19, 14.7], [-2.59, 7.35, 14.7], [-1.95, 9.19, 14.7], [-4.54, 7.35, 14.7], [-0.0, 6.43, 16.29], [-2.59, -0.92, 16.29], [-1.95, 6.43, 16.29], [-4.54, -0.92, 16.29], [-0.0, 9.19, 17.88], [-2.59, 7.35, 17.88], [-1.95, 9.19, 17.88], [-4.54, 7.35, 17.88], [-0.0, 6.43, 19.46], [-2.59, -0.92, 19.46], [-1.95, 6.43, 19.46], [-4.54, -0.92, 19.46], [-10.37, 3.68, 21.05], [-2.6, 7.35, 21.03], [-1.95, 9.19, 21.05], [-4.55, 7.33, 21.06], [-0.01, 6.44, 22.64], [-2.57, -0.92, 22.67], [-1.96, 6.42, 22.62], [-4.52, -0.92, 22.61], [-0.08, 9.05, 24.13], [-2.65, 7.4, 24.13], [-1.95, 9.17, 24.23], [-4.55, 7.36, 24.24], [-5.31, 6.24, 6.97], [-7.9, -0.73, 6.97], [-7.12, 6.45, 6.74], [-9.71, -0.94, 6.74], [-5.18, -1.86, 8.29], [-7.77, -3.66, 8.29], [-7.13, -1.84, 8.33], [-9.72, -3.68, 8.33], [-5.19, 6.42, 9.95], [-7.78, -0.91, 9.95], [-7.14, 6.44, 9.92], [-9.73, -0.93, 9.92], [-5.18, -1.84, 11.52], [-7.77, -3.67, 11.52], [-7.14, -1.84, 11.52], [-9.73, -3.67, 11.52], [-5.18, 6.43, 13.11], [-7.77, -0.92, 13.11], [-7.14, 6.43, 13.11], [-9.73, -0.92, 13.11], [-5.18, -1.84, 14.7], [-7.77, -3.67, 14.7], [-7.14, -1.84, 14.7], [-9.73, -3.67, 14.7], [-5.18, 6.43, 16.29], [-7.77, -0.92, 16.29], [-7.14, 6.43, 16.29], [-9.73, -0.92, 16.29], [-5.18, -1.84, 17.88], [-7.77, -3.67, 17.88], [-7.14, -1.84, 17.88], [-9.73, -3.67, 17.88], [-5.19, 6.43, 19.46], [-7.77, -0.92, 19.46], [-7.14, 6.43, 19.48], [-9.73, -0.92, 19.47], [-5.17, -1.86, 21.02], [-7.77, -3.68, 21.06], [-7.13, -1.85, 21.05], [-9.73, -3.67, 21.08], [-5.19, 6.43, 22.69], [-7.76, -0.89, 22.59], [-7.15, 6.45, 22.69], [-9.7, -0.9, 22.64], [-5.15, -1.9, 24.12], [-7.74, -3.6, 24.25], [-7.08, -1.77, 24.22], [-9.68, -3.59, 24.27], [-5.31, 0.73, 6.97], [-7.9, 4.78, 6.97], [-7.12, 0.93, 6.74], [-9.71, 4.57, 6.74], [-5.18, 3.65, 8.29], [-7.77, 1.86, 8.29], [-7.13, 3.68, 8.33], [-9.72, 1.84, 8.33], [-5.19, 0.91, 9.95], [-7.78, 4.6, 9.95], [-7.14, 0.93, 9.92], [-9.73, 4.58, 9.92], [-5.18, 3.67, 11.52], [-7.77, 1.84, 11.52], [-7.14, 3.67, 11.52], [-9.73, 1.84, 11.52], [-5.18, 0.92, 13.11], [-7.77, 4.59, 13.11], [-7.14, 0.92, 13.11], [-9.73, 4.59, 13.11], [-5.18, 3.67, 14.7], [-7.77, 1.84, 14.7], [-7.14, 3.67, 14.7], [-9.73, 1.84, 14.7], [-5.18, 0.92, 16.29], [-7.77, 4.59, 16.29], [-7.14, 0.92, 16.29], [-9.73, 4.59, 16.29], [-5.18, 3.67, 17.88], [-7.77, 1.84, 17.88], [-7.14, 3.67, 17.88], [-9.73, 1.84, 17.88], [-5.18, 0.92, 19.46], [-7.77, 4.6, 19.46], [-7.13, 0.91, 19.46], [-9.73, 4.6, 19.47], [-5.19, 3.68, 21.04], [-7.78, 1.86, 21.02], [-7.15, 3.69, 21.06], [-9.73, 1.84, 21.04], [-5.17, 0.89, 22.62], [-7.78, 4.59, 22.7], [-7.12, 0.91, 22.6], [-9.73, 4.61, 22.68], [-5.29, 3.5, 24.06], [-7.88, 1.91, 24.08], [-7.15, 3.63, 24.22], [-9.74, 1.79, 24.19], [-7.28, 2.5, 39.34], [-7.8, 0.09, 37.84], [-5.4, 0.78, 35.51], [-5.92, -1.64, 34.03], [-7.88, -0.02, 31.77], [-5.36, 0.72, 30.23], [-7.48, 2.1, 28.09], [-7.56, -0.44, 25.89], [-10.25, -0.65, 39.34], [-0.4, 2.45, 37.84], [-8.36, -2.37, 35.51], [-8.88, 6.24, 34.03], [-0.48, 2.34, 31.77], [-8.39, -2.42, 30.28], [-10.15, -1.22, 27.1], [-0.41, 1.55, 26.14], [-5.8, -1.44, 39.34], [-6.32, 7.17, 37.84], [-3.92, 7.87, 35.51], [-4.44, 5.45, 34.03], [-6.4, 7.06, 31.77], [-3.98, 7.81, 30.29], [-5.95, -1.82, 27.87], [-6.5, 6.7, 26.55], [-2.84, 1.71, 39.34], [-3.36, -0.7, 37.84], [-0.95, -0.0, 35.51], [-1.48, 8.6, 34.03], [-3.44, -0.81, 31.77], [-1.01, -0.08, 30.3], [-3.18, 1.31, 28.01], [-3.52, -1.07, 26.33], [-8.77, -4.59, 39.34], [-9.28, 4.02, 37.84], [-6.88, 4.72, 35.51], [-7.4, 2.3, 34.03], [-9.36, 3.91, 31.77], [-6.95, 4.57, 30.23], [-8.86, 6.12, 28.12], [-9.42, 3.72, 26.69], [-4.32, 5.65, 39.34], [-4.84, 3.24, 37.84], [-2.44, 3.93, 35.51], [-2.96, 1.51, 34.03], [-4.92, 3.13, 31.77], [-2.52, 3.87, 30.28], [-4.31, 5.36, 28.15], [-5.08, 3.01, 26.77], [-1.36, 8.8, 39.34], [-1.88, 6.39, 37.84], [-9.84, 1.57, 35.51], [-10.36, -0.85, 34.03], [-1.96, 6.28, 31.77], [-9.88, 1.49, 30.29], [-1.54, 8.4, 27.97], [-2.03, 6.01, 26.41]], "relaxed_positions_A": [[-0.13, 0.73, 6.97], [-2.72, 4.78, 6.97], [-1.93, 0.93, 6.74], [-4.52, 4.57, 6.74], [-0.0, 3.65, 8.29], [-2.59, 1.86, 8.29], [-1.95, 3.68, 8.33], [-4.54, 1.84, 8.33], [-0.01, 0.91, 9.95], [-2.6, 4.6, 9.95], [-1.96, 0.93, 9.92], [-4.55, 4.58, 9.92], [-0.0, 3.67, 11.52], [-2.59, 1.84, 11.52], [-1.95, 3.67, 11.52], [-4.54, 1.84, 11.52], [-0.0, 0.92, 13.11], [-2.59, 4.59, 13.11], [-1.95, 0.92, 13.11], [-4.54, 4.59, 13.11], [-0.0, 3.67, 14.7], [-2.59, 1.84, 14.7], [-1.95, 3.67, 14.7], [-4.54, 1.84, 14.7], [-0.0, 0.92, 16.29], [-2.59, 4.59, 16.29], [-1.95, 0.92, 16.29], [-4.54, 4.59, 16.29], [-0.0, 3.67, 17.88], [-2.59, 1.84, 17.88], [-1.95, 3.67, 17.88], [-4.54, 1.84, 17.88], [-10.36, -4.59, 19.47], [-2.6, 4.59, 19.47], [-1.95, 0.91, 19.46], [-4.55, 4.59, 19.47], [-0.01, 3.67, 21.07], [-2.59, 1.84, 21.03], [-1.96, 3.68, 21.05], [-4.54, 1.84, 21.03], [-10.35, -4.6, 22.66], [-2.61, 4.59, 22.67], [-1.92, 0.9, 22.63], [-4.56, 4.6, 22.68], [-0.08, 3.72, 24.23], [-2.68, 1.98, 24.03], [-1.95, 3.68, 24.19], [-4.51, 1.77, 24.15], [-0.13, 6.24, 6.97], [-2.72, -0.73, 6.97], [-1.93, 6.45, 6.74], [-4.52, -0.94, 6.74], [-0.0, 9.17, 8.29], [-2.59, 7.37, 8.29], [-1.95, 9.19, 8.33], [-4.54, 7.35, 8.33], [-0.01, 6.42, 9.95], [-2.6, -0.91, 9.95], [-1.96, 6.44, 9.92], [-4.55, -0.93, 9.92], [-0.0, 9.19, 11.52], [-2.59, 7.35, 11.52], [-1.95, 9.19, 11.52], [-4.54, 7.35, 11.52], [-0.0, 6.43, 13.11], [-2.59, -0.92, 13.11], [-1.95, 6.43, 13.11], [-4.54, -0.92, 13.11], [-0.0, 9.19, 14.7], [-2.59, 7.35, 14.7], [-1.95, 9.19, 14.7], [-4.54, 7.35, 14.7], [-0.0, 6.43, 16.29], [-2.59, -0.92, 16.29], [-1.95, 6.43, 16.29], [-4.54, -0.92, 16.29], [-0.0, 9.19, 17.88], [-2.59, 7.35, 17.88], [-1.95, 9.19, 17.88], [-4.54, 7.35, 17.88], [-0.01, 6.43, 19.47], [-2.59, -0.92, 19.47], [-1.96, 6.43, 19.46], [-4.54, -0.92, 19.46], [-10.37, 3.67, 21.06], [-2.6, 7.35, 21.05], [-1.95, 9.18, 21.05], [-4.55, 7.33, 21.06], [-0.01, 6.42, 22.66], [-2.57, -0.93, 22.67], [-1.96, 6.41, 22.63], [-4.52, -0.92, 22.61], [-0.07, 9.06, 24.14], [-2.65, 7.4, 24.15], [-1.94, 9.16, 24.21], [-4.54, 7.37, 24.24], [-5.31, 6.24, 6.97], [-7.9, -0.73, 6.97], [-7.12, 6.45, 6.74], [-9.71, -0.94, 6.74], [-5.18, -1.86, 8.29], [-7.77, -3.66, 8.29], [-7.13, -1.84, 8.33], [-9.72, -3.68, 8.33], [-5.19, 6.42, 9.95], [-7.78, -0.91, 9.95], [-7.14, 6.44, 9.92], [-9.73, -0.93, 9.92], [-5.18, -1.84, 11.52], [-7.77, -3.67, 11.52], [-7.14, -1.84, 11.52], [-9.73, -3.67, 11.52], [-5.18, 6.43, 13.11], [-7.77, -0.92, 13.11], [-7.14, 6.43, 13.11], [-9.73, -0.92, 13.11], [-5.18, -1.84, 14.7], [-7.77, -3.67, 14.7], [-7.14, -1.84, 14.7], [-9.73, -3.67, 14.7], [-5.18, 6.43, 16.29], [-7.77, -0.92, 16.29], [-7.14, 6.43, 16.29], [-9.73, -0.92, 16.29], [-5.18, -1.84, 17.88], [-7.77, -3.67, 17.88], [-7.14, -1.84, 17.88], [-9.73, -3.67, 17.88], [-5.19, 6.43, 19.47], [-7.78, -0.92, 19.47], [-7.14, 6.43, 19.48], [-9.73, -0.92, 19.48], [-5.18, -1.86, 21.03], [-7.77, -3.68, 21.07], [-7.13, -1.84, 21.06], [-9.72, -3.67, 21.07], [-5.19, 6.43, 22.7], [-7.77, -0.9, 22.63], [-7.15, 6.45, 22.7], [-9.71, -0.92, 22.67], [-5.17, -1.9, 24.11], [-7.74, -3.56, 24.24], [-7.09, -1.74, 24.26], [-9.67, -3.63, 24.26], [-5.31, 0.73, 6.97], [-7.9, 4.78, 6.97], [-7.12, 0.93, 6.74], [-9.71, 4.57, 6.74], [-5.18, 3.65, 8.29], [-7.77, 1.86, 8.29], [-7.13, 3.68, 8.33], [-9.72, 1.84, 8.33], [-5.19, 0.91, 9.95], [-7.78, 4.6, 9.95], [-7.14, 0.93, 9.92], [-9.73, 4.58, 9.92], [-5.18, 3.67, 11.52], [-7.77, 1.84, 11.52], [-7.14, 3.67, 11.52], [-9.73, 1.84, 11.52], [-5.18, 0.92, 13.11], [-7.77, 4.59, 13.11], [-7.14, 0.92, 13.11], [-9.73, 4.59, 13.11], [-5.18, 3.67, 14.7], [-7.77, 1.84, 14.7], [-7.14, 3.67, 14.7], [-9.73, 1.84, 14.7], [-5.18, 0.92, 16.29], [-7.77, 4.59, 16.29], [-7.14, 0.92, 16.29], [-9.73, 4.59, 16.29], [-5.18, 3.67, 17.88], [-7.77, 1.84, 17.88], [-7.14, 3.67, 17.88], [-9.73, 1.84, 17.88], [-5.19, 0.92, 19.46], [-7.78, 4.6, 19.47], [-7.14, 0.91, 19.46], [-9.73, 4.6, 19.47], [-5.19, 3.68, 21.05], [-7.78, 1.86, 21.03], [-7.14, 3.7, 21.06], [-9.73, 1.83, 21.05], [-5.18, 0.89, 22.62], [-7.78, 4.6, 22.71], [-7.12, 0.91, 22.59], [-9.72, 4.6, 22.67], [-5.28, 3.5, 24.1], [-7.87, 1.9, 24.08], [-7.14, 3.62, 24.22], [-9.73, 1.81, 24.19], [-7.23, 2.65, 39.38], [-7.74, 0.24, 37.89], [-5.34, 0.93, 35.56], [-5.87, -1.49, 34.07], [-7.83, 0.13, 31.82], [-5.34, 0.88, 30.23], [-7.39, 2.11, 28.13], [-7.52, -0.21, 26.01], [-10.19, -0.5, 39.38], [-0.34, 2.6, 37.89], [-8.3, -2.22, 35.56], [-8.83, 6.39, 34.07], [-0.42, 2.49, 31.82], [-8.33, -2.26, 30.32], [-10.1, -1.23, 26.93], [-0.38, 1.23, 26.02], [-5.75, -1.29, 39.38], [-6.26, 7.32, 37.89], [-3.86, 8.02, 35.56], [-4.39, 5.6, 34.07], [-6.35, 7.21, 31.82], [-3.91, 7.95, 30.34], [-5.92, -1.69, 27.9], [-6.42, 6.82, 26.56], [-2.79, 1.86, 39.38], [-3.3, -0.55, 37.89], [-0.9, 0.15, 35.56], [-1.42, 8.75, 34.07], [-3.38, -0.66, 31.82], [-0.96, 0.07, 30.34], [-3.07, 1.45, 28.03], [-3.49, -0.95, 26.38], [-8.71, -4.44, 39.38], [-9.23, 4.18, 37.89], [-6.82, 4.87, 35.56], [-7.35, 2.45, 34.07], [-9.31, 4.06, 31.82], [-6.89, 4.76, 30.3], [-8.79, 6.26, 28.13], [-9.35, 3.85, 26.72], [-4.27, 5.8, 39.38], [-4.78, 3.39, 37.89], [-2.38, 4.08, 35.56], [-2.9, 1.66, 34.07], [-4.86, 3.28, 31.82], [-2.48, 4.0, 30.33], [-4.22, 5.51, 28.13], [-5.0, 3.11, 26.85], [-1.31, 8.95, 39.38], [-1.82, 6.54, 37.89], [-9.78, 1.72, 35.56], [-10.31, -0.7, 34.07], [-1.9, 6.43, 31.82], [-9.81, 1.63, 30.32], [-1.51, 8.59, 28.0], [-1.9, 6.17, 26.46]], "largest_force_eV_per_A": 0.103}, "notes_on_the_results": {"warnings": ["Sb has few states at its Fermi level, which its faces, strain or doping can therefore move, and it's calculated without spin–orbit coupling.", "The joined cell has rearranged, moving an atom of Sb in Sb by 1.3 Å, and another search could end elsewhere."]}, "run_times": ["structure search with the learned potential PET-MAD and D3 (248 atoms): 693 s on 16 vCPUs (AMD EPYC).", "r²SCAN+rVV10 potentials and edges of a bulk crystal in our DFT code (4 atoms): 6 s on 16 vCPUs (Intel Xeon).", "HSE06 band edges of a bulk crystal in our DFT code (4 atoms): 9 s on 16 vCPUs (Intel Xeon).", "r²SCAN+rVV10 relaxation of a slab in our DFT code, 3 runs (56 to 248 atoms): 54 to 1,814 s each on 16 vCPUs (AMD EPYC).", "r²SCAN+rVV10 single point of a slab in our DFT code, 2 runs (192 to 248 atoms): 130 to 976 s each on 60 vCPUs (AMD EPYC, Intel Xeon).", "r²SCAN+rVV10 single point of a slab in our DFT code (56 atoms): 56 s on 16 vCPUs (AMD EPYC)."]}